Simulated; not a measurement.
{"series": "Selective deposition: each precursor on a layer of SiMe₂(NMe₂)₂ [bis(dimethylamino)dimethylsilane] on amorphous Ta₂O₅ with 4.7 OH per nm²", "what_changes": "the precursor", "about": "These values are gathered from the members' own records, and the series may have further members that aren't given here. A pair of members is compared in the methods that have both. The methods disagree on it if two put it in opposite orders, each by more than any stated margin, and it's otherwise too close to tell if one is within that margin. Signs are counted likewise. A percentage is null where the mean size is within the margin. Agreement between methods doesn't show that they're right.", "quantities": [{"quantity": "the whole precursor's adsorption energy on the full layer, in eV", "methods_and_checks": ["Plane-wave PAW DFT on slabs in the DFT code. Learned potentials proposed the structures, r²SCAN+rVV10 converged them, and any other method is a single point on those. Energies have no zero-point terms. Each member has the fastest of its searched reactions, by transition-state theory at 250 °C and 10 Pa, so the sort can change along the series. A product can fall back until its by-product leaves, or until a further step uses it up, which is assumed to take a second. An H atom that splits off an arriving molecule on a metal is assumed not to return. The layer is one packing in a small periodic cell, on an ideal slab, and a missing molecule repeats in every cell. A real layer has a range of gaps, and boundaries and dirt, and can spread aside to make room. A co-reactant can also change it, as by hydrolysing a silane's remaining ligands. So these numbers don't say whether a real film grows. No barrier in a layer has been checked against a measurement. Forty cases on layers were searched again, from another seed and with twice the effort. In r²SCAN+rVV10, 76 bound states moved by 0.06 eV on average (5% of the binding), and three were lower by 0.2 to 0.9 eV. 126 reactions' tops moved by 0.15 eV (13% of their mean distance from the gas's level): 12 were lower by 0.2 to 1.3 eV, and 14 higher by 0.2 to 1.0. So the fastest rate at 250 °C moved over a hundredfold on 17 of 75 faces. Both searches share their potentials and their rules for sites, and can miss the same path. These are calculated steps on ideal slabs, and no forecast of whether or where a film grows, even where the methods agree. A rule that we built on such steps called 22 of 50 published cases of selective deposition rightly (44%), where always saying “no selectivity” gets 25."], "members": [{"member": "Hf(NMe₂)₄ [tetrakis(dimethylamido)hafnium]", "r²SCAN+rVV10": -0.72, "rev-vdW-DF2": -0.6, "optB88-vdW": -0.96, "HSE06-D3(BJ)": -0.73}, {"member": "HfCl₄ [hafnium tetrachloride]", "r²SCAN+rVV10": -0.44, "rev-vdW-DF2": -0.39, "optB88-vdW": -0.59, "HSE06-D3(BJ)": -0.53, "ωB97M-V": -0.49}, {"member": "MoCl₅ [molybdenum pentachloride]", "note": "It's held by a transfer of charge, with no bond, and so this depends on its coverage.", "r²SCAN+rVV10": -0.81, "rev-vdW-DF2": -0.73, "optB88-vdW": -0.93, "HSE06-D3(BJ)": -0.68}, {"member": "MoO₂Cl₂ [dichlorodioxomolybdenum]", "r²SCAN+rVV10": -0.93, "rev-vdW-DF2": -0.72, "optB88-vdW": -0.92, "HSE06-D3(BJ)": -0.92}, {"member": "Ru(tmm)(CO)₃ [tricarbonyl(trimethylenemethane)ruthenium]", "r²SCAN+rVV10": -0.44, "rev-vdW-DF2": -0.37, "optB88-vdW": -0.58, "HSE06-D3(BJ)": -0.44}]}, {"quantity": "the whole precursor's adsorption energy on the layer with one molecule missing, in eV", "methods_and_checks": ["Plane-wave PAW DFT on slabs in the DFT code. Learned potentials proposed the structures, r²SCAN+rVV10 converged them, and any other method is a single point on those. Energies have no zero-point terms. Each member has the fastest of its searched reactions, by transition-state theory at 250 °C and 10 Pa, so the sort can change along the series. A product can fall back until its by-product leaves, or until a further step uses it up, which is assumed to take a second. An H atom that splits off an arriving molecule on a metal is assumed not to return. The layer is one packing in a small periodic cell, on an ideal slab, and a missing molecule repeats in every cell. A real layer has a range of gaps, and boundaries and dirt, and can spread aside to make room. A co-reactant can also change it, as by hydrolysing a silane's remaining ligands. So these numbers don't say whether a real film grows. No barrier in a layer has been checked against a measurement. Forty cases on layers were searched again, from another seed and with twice the effort. In r²SCAN+rVV10, 76 bound states moved by 0.06 eV on average (5% of the binding), and three were lower by 0.2 to 0.9 eV. 126 reactions' tops moved by 0.15 eV (13% of their mean distance from the gas's level): 12 were lower by 0.2 to 1.3 eV, and 14 higher by 0.2 to 1.0. So the fastest rate at 250 °C moved over a hundredfold on 17 of 75 faces. Both searches share their potentials and their rules for sites, and can miss the same path. These are calculated steps on ideal slabs, and no forecast of whether or where a film grows, even where the methods agree. A rule that we built on such steps called 22 of 50 published cases of selective deposition rightly (44%), where always saying “no selectivity” gets 25."], "members": [{"member": "Hf(NMe₂)₄ [tetrakis(dimethylamido)hafnium]", "r²SCAN+rVV10": -0.95, "rev-vdW-DF2": -0.64, "optB88-vdW": -1.12, "HSE06-D3(BJ)": -0.96, "ωB97M-V": -1.03}, {"member": "HfCl₄ [hafnium tetrachloride]", "note": "No sound bound state of the whole precursor was found."}, {"member": "MoCl₅ [molybdenum pentachloride]", "note": "It's held by a transfer of charge, with no bond, and so this depends on its coverage.", "r²SCAN+rVV10": -1.01, "rev-vdW-DF2": -0.85, "optB88-vdW": -1.08, "HSE06-D3(BJ)": -0.95}, {"member": "MoO₂Cl₂ [dichlorodioxomolybdenum]", "r²SCAN+rVV10": -0.46, "rev-vdW-DF2": -0.4, "optB88-vdW": -0.58, "HSE06-D3(BJ)": -0.57}, {"member": "Ru(tmm)(CO)₃ [tricarbonyl(trimethylenemethane)ruthenium]", "r²SCAN+rVV10": -0.53, "rev-vdW-DF2": -0.41, "optB88-vdW": -0.7, "HSE06-D3(BJ)": -0.56, "ωB97M-V": -0.56}]}, {"quantity": "the energy of the fastest reaction's top on the layer with one molecule missing, from the reactants, in eV", "methods_and_checks": ["Plane-wave PAW DFT on slabs in the DFT code. Learned potentials proposed the structures, r²SCAN+rVV10 converged them, and any other method is a single point on those. Energies have no zero-point terms. Each member has the fastest of its searched reactions, by transition-state theory at 250 °C and 10 Pa, so the sort can change along the series. A product can fall back until its by-product leaves, or until a further step uses it up, which is assumed to take a second. An H atom that splits off an arriving molecule on a metal is assumed not to return. The layer is one packing in a small periodic cell, on an ideal slab, and a missing molecule repeats in every cell. A real layer has a range of gaps, and boundaries and dirt, and can spread aside to make room. A co-reactant can also change it, as by hydrolysing a silane's remaining ligands. So these numbers don't say whether a real film grows. No barrier in a layer has been checked against a measurement. Forty cases on layers were searched again, from another seed and with twice the effort. In r²SCAN+rVV10, 76 bound states moved by 0.06 eV on average (5% of the binding), and three were lower by 0.2 to 0.9 eV. 126 reactions' tops moved by 0.15 eV (13% of their mean distance from the gas's level): 12 were lower by 0.2 to 1.3 eV, and 14 higher by 0.2 to 1.0. So the fastest rate at 250 °C moved over a hundredfold on 17 of 75 faces. Both searches share their potentials and their rules for sites, and can miss the same path. These are calculated steps on ideal slabs, and no forecast of whether or where a film grows, even where the methods agree. A rule that we built on such steps called 22 of 50 published cases of selective deposition rightly (44%), where always saying “no selectivity” gets 25."], "members": [{"member": "Hf(NMe₂)₄ [tetrakis(dimethylamido)hafnium]", "note": "O–H* + Hf(NMe₂)₄ → O–Hf(NMe₂)₃* + HNMe₂. Its top is a constrained structure, and no saddle.", "r²SCAN+rVV10": -0.74, "rev-vdW-DF2": -0.37, "optB88-vdW": -0.89, "HSE06-D3(BJ)": -0.72, "ωB97M-V": -0.88}, {"member": "HfCl₄ [hafnium tetrachloride]", "note": "O–H* + HfCl₄ → O–HfCl₃* + HCl. Somewhere on its path other bonds changed too, or an inhibitor was pushed up.", "r²SCAN+rVV10": -0.32, "rev-vdW-DF2": -0.14, "optB88-vdW": -0.43, "HSE06-D3(BJ)": -0.37, "ωB97M-V": -0.36}, {"member": "MoCl₅ [molybdenum pentachloride]", "note": "O–H* + MoCl₅ → O–MoCl₄* + HCl. Somewhere on its path other bonds changed too, or an inhibitor was pushed up.", "r²SCAN+rVV10": -0.71, "rev-vdW-DF2": -0.41, "optB88-vdW": -0.79, "HSE06-D3(BJ)": -0.69}, {"member": "MoO₂Cl₂ [dichlorodioxomolybdenum]", "note": "O–H* + MoO₂Cl₂ → O–MoO₂Cl* + HCl.", "r²SCAN+rVV10": -0.14, "rev-vdW-DF2": 0.06, "optB88-vdW": -0.15, "HSE06-D3(BJ)": -0.23}, {"member": "Ru(tmm)(CO)₃ [tricarbonyl(trimethylenemethane)ruthenium]", "note": "O–H* + Ru(tmm)(CO)₃ → O–Ru(CO)₃(tmm·H)*. Its top is a constrained structure, and no saddle.", "r²SCAN+rVV10": 0.69, "rev-vdW-DF2": 0.71, "optB88-vdW": 0.48, "HSE06-D3(BJ)": 0.68, "ωB97M-V": 0.73}]}, {"quantity": "the energy of the fastest reaction's top on the full layer, from the reactants, in eV", "methods_and_checks": ["Plane-wave PAW DFT on slabs in the DFT code. Learned potentials proposed the structures, r²SCAN+rVV10 converged them, and any other method is a single point on those. Energies have no zero-point terms. Each member has the fastest of its searched reactions, by transition-state theory at 250 °C and 10 Pa, so the sort can change along the series. A product can fall back until its by-product leaves, or until a further step uses it up, which is assumed to take a second. An H atom that splits off an arriving molecule on a metal is assumed not to return. The layer is one packing in a small periodic cell, on an ideal slab, and a missing molecule repeats in every cell. A real layer has a range of gaps, and boundaries and dirt, and can spread aside to make room. A co-reactant can also change it, as by hydrolysing a silane's remaining ligands. So these numbers don't say whether a real film grows. No barrier in a layer has been checked against a measurement. Forty cases on layers were searched again, from another seed and with twice the effort. In r²SCAN+rVV10, 76 bound states moved by 0.06 eV on average (5% of the binding), and three were lower by 0.2 to 0.9 eV. 126 reactions' tops moved by 0.15 eV (13% of their mean distance from the gas's level): 12 were lower by 0.2 to 1.3 eV, and 14 higher by 0.2 to 1.0. So the fastest rate at 250 °C moved over a hundredfold on 17 of 75 faces. Both searches share their potentials and their rules for sites, and can miss the same path. These are calculated steps on ideal slabs, and no forecast of whether or where a film grows, even where the methods agree. A rule that we built on such steps called 22 of 50 published cases of selective deposition rightly (44%), where always saying “no selectivity” gets 25."], "members": [{"member": "HfCl₄ [hafnium tetrachloride]", "note": "O–H* + HfCl₄ → O–HfCl₃* + HCl.", "r²SCAN+rVV10": 0.79, "rev-vdW-DF2": 1.19, "optB88-vdW": 0.9, "HSE06-D3(BJ)": 0.8, "ωB97M-V": 0.59}, {"member": "MoCl₅ [molybdenum pentachloride]", "note": "O–H* + MoCl₅ → O–MoCl₄* + HCl. Its top is a constrained structure, and no saddle.", "rev-vdW-DF2": 1.96, "optB88-vdW": 1.61, "HSE06-D3(BJ)": 1.41}, {"member": "MoO₂Cl₂ [dichlorodioxomolybdenum]", "note": "O–H* + MoO₂Cl₂ → O–MoO₂Cl* + HCl. Somewhere on its path other bonds changed too, or an inhibitor was pushed up.", "r²SCAN+rVV10": 0.46, "rev-vdW-DF2": 0.8, "optB88-vdW": 0.53, "HSE06-D3(BJ)": 0.43}, {"member": "Ru(tmm)(CO)₃ [tricarbonyl(trimethylenemethane)ruthenium]", "note": "[C₄H₁₂NSi]* + Ru(tmm)(CO)₃ → [C₄H₁₂NSi]Ru(tmm)(CO)₂* + CO, where the inhibitor's group is in square brackets.", "r²SCAN+rVV10": 1.39, "rev-vdW-DF2": 1.48, "optB88-vdW": 1.15, "HSE06-D3(BJ)": 1.49}]}]}